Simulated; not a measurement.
{"formula": "Cs4AtCl3", "space_group": "Cmmm", "property": "Bader charges", "method": {"name": "r²SCAN+rVV10, with Bader's analysis of the density", "program": "our DFT code", "known_error": "In our tests on over 100 crystals, our DFT code's and VASP's mean charges of an element differed by 0.01 e in the median, and by about 0.3 e at most, in perchlorates, where our DFT code's match a calculation with all the electrons."}, "notes": ["A Bader charge is not an oxidation state: in a salt it's usually smaller, and in an alloy it also counts how the atoms share the space.", "Our own script averages the atoms' charges, and gives any maximum of the density on a bond between two like atoms of a non-metal or metalloid to those atoms.", "The values leave out spin–orbit coupling.", "The remaining notes are on the crystal's structure and ground state.", "Nearly all the compounds of At from which the hull is built are copies of like elements' compounds, so a missing competing phase is likelier than usual.", "Spin–orbit coupling, left out unless a result names it, is strong in At. In our r²SCAN tests it raised four astatides' formation energies by 0.2 eV per At atom, lowered KAtF₄'s by as much, and narrowed the astatides' gaps by up to 0.9 eV.", "The gap in r²SCAN+rVV10 is typically 20 to 30% too narrow, by our tests.", "With spin–orbit coupling a gap in r²SCAN+rVV10 is usually too narrow, so it needn't be nearer the real one than the gap without."], "values": {"mean_charges_e": {"Cs": 0.84, "At": -0.76, "Cl": -0.86}, "mean_basin_volumes_Å3": {"Cs": 40.9, "At": 64.2, "Cl": 41.6}}, "structure": {"cell": {"a": 10.121, "b": 14.341, "c": 5.07}, "sites": [["Cs", "4g", 0.2251, 0, 0], ["Cs", "4j", 0, 0.2383, 0.5], ["At", "2c", 0.5, 0, 0.5], ["Cl", "2d", 0, 0, 0.5], ["Cl", "4e", 0.25, 0.25, 0]], "relaxed_in": "r²SCAN+rVV10", "starting_structure": "a guess, made by putting other elements into another crystal's structure, with its cell estimated from like compounds, by learned potentials and a fit to DFT's volumes"}, "ground_state": {"method": "r²SCAN+rVV10", "program": "our DFT code", "energy_above_hull_meV_per_atom": 67, "magnetic_order": "none"}, "notes_on_the_results": {"notes": ["The basins leave out 4% of the cell, where the density is under 0.001 electrons per bohr³."]}, "run_times": {"this_property": ["Our DFT code, r²SCAN+rVV10 single point with Bader charges (8 atoms, 120 k-points): 30 s on 4 vCPUs (Intel Xeon)."]}}